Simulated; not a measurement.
{"formula": "BaPd5Al2", "space_group": "Immm", "property": "orbital make-up of the electronic states", "method": {"name": "r²SCAN, with Löwdin's projections of the states", "program": "our DFT code", "known_error": "In our tests on 61 crystals, our DFT code and VASP agreed within 0.05 eV on a centre and 1 point on a share nine times in ten, but another choice of orbitals often changes a share by 10 to 60% of itself, and typically moves a centre by 0.1 eV, or by 0.3 for an early metal's d and 0.7 for a metal's p."}, "notes": ["Our DFT code projects the states on free atoms' orbitals, made orthogonal by Löwdin's method, and our own script averages over energy, so counts and shares are approximate.", "A shell's centre is the mean energy of the middle 80% of its filled states, over all its element's atoms, and its marks are the means around their 10% and 90% points. Its count includes its share of the bonds, so a formally empty shell has one too.", "Energies are from the Fermi level, and states are counted down to −12 eV, or −17 for Ba 5p and Al 3p. A shell may have gaps between its marks, so its centre is a mean and needn't be a level. Weight in a distant band can pull a mark far out, and the centre too.", "Densities of states are of both spins, and are converged to about 5%, except beside narrow peaks and in dips. Those at the Fermi level are averaged over about 0.1 eV, so beside a steep edge they take in its tail.", "The rest of the states lies in shells that aren't named, such as most elements' outer s, or in no orbital, as between the atoms. Most metals' empty p shells aren't projected on, so their neighbours' counts and shares take in part of that weight.", "The empty d shell of Ba is projected on for the shares, and not for the counts.", "The d shell of Ba is wide enough to take in part of the neighbours' states, so its weight at the Fermi level can be too high.", "These states are calculated without spin–orbit coupling, which would split Ba 5p."], "values": {"filled_shells": {"Ba 5p": {"electrons_per_atom": 5.9, "centre_eV": -13.53, "lower_mark_eV": -13.8, "upper_mark_eV": -12.5}, "Pd 4d": {"electrons_per_atom": 9.4, "centre_eV": -3.2, "lower_mark_eV": -4.7, "upper_mark_eV": -1.8}, "Al 3p": {"electrons_per_atom": 2.0, "centre_eV": -3.57, "lower_mark_eV": -5.8, "upper_mark_eV": -0.8}}, "states_at_the_fermi_level_per_eV_per_atom": 0.28, "mean_states_per_eV_per_atom_in_ranges_from_the_fermi_level": {"−1.5 to 0 eV": 0.35, "−0.3 to 0 eV": 0.25, "0 to 0.3 eV": 0.32, "0 to 1.5 eV": 0.44}, "shares_at_the_fermi_level_percent": {"Pd 4d": 29, "Al 3p": 29, "Ba 5d": 16, "the rest": 26}, "states_at_the_fermi_level_per_eV_per_atom_of_its_element": {"Ba 5d": 0.36, "Pd 4d": 0.13, "Al 3p": 0.32}}, "structure": {"cell": {"a": 4.007, "b": 7.019, "c": 10.517}, "sites": [["Ba", "2a", 0, 0, 0], ["Pd", "2d", 0.5, 0, 0.5], ["Pd", "8l", 0, 0.1951, 0.3474], ["Al", "4j", 0.5, 0, 0.2721]], "relaxed_in": "r²SCAN", "starting_structure": "a guess, made by putting other elements into a known structure and scaling its cell"}, "ground_state": {"method": "r²SCAN", "program": "our DFT code", "energy_above_hull_meV_per_atom": 71, "magnetic_order": "none"}, "notes_on_the_results": {"notes": ["Within 1.5 eV of the Fermi level the density of states, per eV and atom and averaged over about 0.1 eV, is highest (0.59) at the lower end of that range. Within 1.5 eV of the Fermi level it is lowest (0.20) at −0.40 eV."]}, "run_times": {"this_property": ["Our DFT code, r²SCAN single point with density of states, 2 runs (8 atoms, 10×10×10 k-mesh, 19×19×19 k-mesh for the density of states): 50 to 52 s each on 16 vCPUs (AMD EPYC).", "Of these, the runs added for the analysis of the shells (methods run: r²SCAN) used 13 vCPU-minutes.", "Of these, the runs added for the analysis of the Fermi level (methods run: r²SCAN) used 14 vCPU-minutes.", "A calculation may also rest on runs that weren't added for it."]}}